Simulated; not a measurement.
{"formula": "Pt8Si", "space_group": "I4/mmm", "property": "Bader charges", "method": {"name": "r²SCAN, with Bader's analysis of the density", "program": "our DFT code", "known_error": "In our tests on over 100 crystals, our DFT code's and VASP's mean charges of an element differed by 0.01 e in the median, and by about 0.3 e at most, in perchlorates, where our DFT code's match a calculation with all the electrons."}, "notes": ["A Bader charge is not an oxidation state: in a salt it's usually smaller, and in an alloy it also counts how the atoms share the space.", "Our own script averages the atoms' charges, and gives any maximum of the density on a bond between two like atoms of a non-metal or metalloid to those atoms.", "Electrons between the atoms, as in an electride, count as an atom's unless the density has a maximum there.", "The values leave out spin–orbit coupling."], "structure": {"cell": {"a": 8.297, "c": 3.903}, "sites": [["Pt", "8h", 0.3386, 0.3386, 0], ["Pt", "8i", 0.3281, 0, 0], ["Si", "2a", 0, 0, 0]], "relaxed_in": "r²SCAN", "starting_structure": "a guess, made by putting other elements into a known structure and scaling its cell"}, "values": {"mean_charges_e": {"Pt": -0.14, "Si": 1.11}, "mean_basin_volumes_Å3": {"Pt": 15.5, "Si": 10.0}}, "ground_state": {"method": "r²SCAN", "program": "our DFT code", "energy_above_hull_meV_per_atom": 113, "magnetic_order": "none"}, "run_times": {"this_property": ["Our DFT code, r²SCAN single point with Bader charges (9 atoms, 648 k-points): 22 s on 4 vCPUs (AMD EPYC)."]}}